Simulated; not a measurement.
{"material": "Pnnm CaCl₂(010) on Pm-3m Ca₃PN(100)", "family": "junctions of semiconductors and insulators", "design": {"substrate": "Ca3PN", "film": "CaCl2", "fit": 1}, "method": "One abrupt interface between two stoichiometric slabs in vacuum, at 0 K, with the film strained to the substrate. Indices are on the axes of each space group's standard setting. Each crystal was relaxed beforehand in r²SCAN+rVV10 in VASP. The learned potential PET-MAD ranked its faces and endings, and with D3 chose the arrangement, and but for magnetic metals and some other magnets set the film's thinning and inner displacements and each slab's far face, which DFT holds as they are. r²SCAN+rVV10 in our DFT code (PAW, 480 eV, dipole correction) relaxed up to 6 Å on each side of the interface, and the same atoms of each slab alone, for up to three pairs of endings. The values are those of the pair with the highest work of separation less the cost of its two cuts, which is the potential's less what the bare slabs gain in DFT. Band edges are those of the unstrained bulk crystals in HSE06, plus any spin–orbit shift from r²SCAN in VASP, lined up by the atoms' potentials in each slab's middle, and followed to the interface along any field there.", "check_against_measurements": {"summary": "The valence offsets were compared with published measurements on 103 pairs, whatever face was measured, and the conduction offsets on 40, many of them derived from measured gaps. They were 0.91 and 0.93 eV off (root mean square). Half of the valence offsets were within 0.38 eV, but 19 missed by over 1 eV, and the worst by 3.9 eV. Sorted afterwards, those with a face that is said to be made neutral by a partly filled plane, or with a warning of a field, did no better than predicting no change, and those with a gap of over 6 eV were about 1.2 eV off. The work and the dipole are unchecked. About a fifth of the library was added after this comparison: most of its magnets, ordered alloys and semimetals, every crystal of over 24 atoms, and those with Pr, Nd or a noble gas.", "properties": {"valence offset": {"bar": "missed, with a mean error in a change of 0.92 eV, against a bar of 0.35 and 1.76 for predicting no change", "least_change_taken_as_resolved": "0.95 eV"}, "conduction offset": {"bar": "missed, with a mean error in a change of 0.70 eV, against a bar of 0.35 and 1.42 for predicting no change", "least_change_taken_as_resolved": "0.95 eV"}}}, "warnings": ["Nothing tests how far the two crystals would react in time, or whether this interface could be grown. Other faces, endings or oxygen contents can give very different values."], "caution": "Some of these results are doubtful; see the notes after them.", "substrate": {"formula": "Ca3PN", "space_group": "Pm-3m", "lattice_lengths_A": [4.697, 4.697, 4.697], "face": "(100)", "cells_in_the_ending": 2, "outer_planes_before_relaxing": "Ca₂N, Ca₂P₂ at 2.3 Å", "on_the_relaxed_bare_face": "each element's outermost atom lies at a depth of 0.0 Å for Ca, 0.1 Å for N and 2.3 Å for P", "hse06_gap_eV": 1.62, "r2scan_rvv10_gap_without_spin_orbit_coupling_eV": 1.11, "spin_orbit_coupling_included": false, "bare_ionisation_energy_eV": 2.81, "bare_electron_affinity_eV": 1.19}, "film": {"formula": "CaCl2", "space_group": "Pnnm", "lattice_lengths_A": [6.204, 6.471, 4.142], "face": "(010)", "cells_in_the_ending": 1, "outer_planes_before_relaxing": "Cl, Ca at 1.1 Å, Cl at 2.2 Å", "on_the_relaxed_bare_face": "each element's outermost atom lies at a depth of 0.0 Å for Cl and 1.2 Å for Ca", "note": "The lattice lengths are the unstrained crystal's, and the bare levels the strained film's.", "hse06_gap_eV": 7.04, "r2scan_rvv10_gap_without_spin_orbit_coupling_eV": 6.0, "spin_orbit_coupling_included": false, "bare_ionisation_energy_eV": 8.92, "bare_electron_affinity_eV": 1.88}, "fit": "5 cells of CaCl₂(010) on 6 of Ca₃PN(100), with [10-2] along [02-1], in 132.4 Å² and 240 atoms; the film is strained by +1.6% and +1.4% in the plane and −1.9% along its normal", "values": {"valence_offset_eV": -5.02, "conduction_offset_eV": 0.4, "work_of_separation_J_per_m2": 0.91, "shortest_distance_across_A": 2.14, "interface_dipole_eV": 1.09, "alignment": "straddling (type I), with the lower conduction edge in Ca₃PN and the higher valence edge in Ca₃PN"}, "standard_errors": {}, "definitions": {"valence_offset_eV": "The film's valence edge less the substrate's.", "conduction_offset_eV": "The film's conduction edge less the substrate's.", "work_of_separation_J_per_m2": "The energy to part the interface into two relaxed slabs, with the film still strained.", "shortest_distance_across_A": "The shortest distance between an atom of the substrate and one of the film.", "interface_dipole_eV": "How far joining raises the film's levels against the substrate's, from where a common vacuum level puts them."}, "search": ["the learned potential PET-MAD, with D3's dispersion, relaxed 32 placings of 2 pairs of endings, and has a work of separation of 1.03 J/m² for this one", "Ca₃PN(100) is made neutral by a partly filled outer plane, and ends, before relaxing and in 2 cells of its face, in Ca₂N, Ca₂P₂ at 2.3 Å", "CaCl₂ ends, before relaxing and in one cell of its face, in Cl, Ca at 1.1 Å, Cl at 2.2 Å"], "other_endings": ["in the same DFT with Ca₃PN ending in CaP, Ca₄N₂ at 2.3 Å, which ranks 0.20 J/m² behind: valence offset −4.72 eV, conduction offset +0.71 eV, dipole +0.78 eV and work of separation 0.78 J/m², with a bare ionisation energy of 3.42 eV for Ca₃PN and Ca–N nearest across (its joined cell's furthest atom, of Cl, moved 2.77 Å; less sure, for a rearranged joined cell and the start of a reaction or of mixing)"], "bonding": "shortest distance across 2.14 Å (Ca–N, the film's atom first); contacts within 1.17 times their covalent radii and 0.7 Å of both atoms' shortest: Ca–N 2.3 per nm² at 2.14–2.23 Å, Cl–Ca 9.1 per nm² at 2.74–3.22 Å", "structure": {"cell_A": [[-9.395, 4.697, 0.0], [-9.395, -9.395, 0.0], [0.0, 0.0, 56.0]], "symbols": "Ca Ca N Ca P Ca P Ca Ca N Ca Ca N Ca P Ca P Ca Ca N Ca Ca N Ca P Ca P Ca Ca N Ca Ca N Ca P Ca P Ca Ca N Ca Ca N Ca P Ca P Ca Ca N Ca Ca N Ca P Ca P Ca Ca N Ca Ca N Ca P Ca P Ca Ca N Ca Ca N Ca P Ca P Ca Ca N Ca Ca N Ca P Ca P Ca Ca N Ca Ca N Ca P Ca P Ca Ca N Ca Ca N Ca P Ca P Ca Ca N Ca Ca N Ca P Ca P Ca Ca N Ca Ca N Ca P Ca P Ca Ca N Ca Ca N Ca P Ca P Ca Ca N Ca Ca N Ca P Ca P Ca Ca N Cl Ca Cl Cl Ca Cl Cl Ca Cl Cl Ca Cl Cl Ca Cl Cl Ca Cl Cl Ca Cl Cl Ca Cl Cl Ca Cl Cl Ca Cl Cl Ca Cl Cl Ca Cl Cl Ca Cl Cl Ca Cl Cl Ca Cl Cl Ca Cl Cl Ca Cl Cl Ca Cl Cl Ca Cl Cl Ca Cl Cl Ca Cl Cl Ca Cl Cl Ca Cl Cl Ca Cl Cl Ca Cl Cl Ca Cl Cl Ca Cl Cl Ca Cl Cl Ca Cl Cl Ca Cl", "substrate_atoms": 150, "positions_from_the_learned_potential_A": [[-9.74, -2.35, 7.1], [-12.44, -4.7, 6.64], [-11.83, -2.35, 6.74], [-12.41, -2.35, 8.93], [-9.22, -4.7, 8.91], [-16.11, -2.35, 8.93], [-14.13, -4.7, 9.21], [-9.4, -2.35, 11.02], [-11.67, -4.7, 11.2], [-11.75, -2.35, 11.23], [-14.09, -2.35, 11.5], [-16.48, -4.7, 11.22], [-16.42, -2.35, 11.19], [-11.74, -2.35, 13.57], [-9.39, -4.7, 13.57], [-16.44, -2.35, 13.57], [-14.09, -4.7, 13.57], [-9.39, -2.35, 15.92], [-11.74, -4.7, 15.92], [-11.74, -2.35, 15.92], [-14.09, -2.35, 15.92], [-16.44, -4.7, 15.92], [-16.44, -2.35, 15.92], [-11.74, -2.35, 18.27], [-9.39, -4.7, 18.27], [-16.44, -2.35, 18.27], [-14.09, -4.7, 18.27], [-9.39, -2.35, 20.62], [-11.74, -4.7, 20.62], [-11.74, -2.35, 20.62], [-14.09, -2.35, 20.62], [-16.44, -4.7, 20.62], [-16.44, -2.35, 20.62], [-11.74, -2.35, 22.97], [-9.39, -4.7, 22.97], [-16.44, -2.35, 22.97], [-14.09, -4.7, 22.97], [-9.42, -2.34, 25.08], [-11.81, -4.71, 25.34], [-11.75, -2.36, 25.4], [-14.11, -2.37, 25.55], [-16.4, -4.71, 25.38], [-7.06, -7.04, 25.29], [-11.31, -2.49, 27.73], [-9.37, -4.67, 27.31], [-7.5, -6.92, 27.61], [-14.17, -4.72, 27.68], [-14.27, -1.79, 29.63], [-16.56, -4.71, 29.51], [-7.05, -6.91, 29.93], [-9.74, -7.05, 7.1], [-3.04, -0.0, 6.64], [-11.83, -7.05, 6.74], [-12.41, -7.05, 8.93], [-18.61, -4.7, 8.91], [-6.71, 2.35, 8.93], [-4.73, -0.0, 9.21], [-9.4, -7.05, 11.02], [-2.28, -0.0, 11.2], [-11.75, -7.05, 11.23], [-4.7, 2.34, 11.5], [-7.08, -0.0, 11.22], [-7.02, 2.35, 11.19], [-11.74, -7.05, 13.57], [0.0, 0.0, 13.57], [-7.05, 2.35, 13.57], [-4.7, -0.0, 13.57], [-9.39, -7.05, 15.92], [-2.35, -0.0, 15.92], [-11.74, -7.05, 15.92], [-4.7, 2.35, 15.92], [-7.05, -0.0, 15.92], [-7.05, 2.35, 15.92], [-11.74, -7.05, 18.27], [0.0, 0.0, 18.27], [-7.05, 2.35, 18.27], [-4.7, -0.0, 18.27], [-9.39, -7.05, 20.62], [-2.35, -0.0, 20.62], [-11.74, -7.05, 20.62], [-4.7, 2.35, 20.62], [-7.05, -0.0, 20.62], [-7.05, 2.35, 20.62], [-11.74, -7.05, 22.97], [0.0, 0.0, 22.97], [-7.05, 2.35, 22.97], [-4.7, -0.0, 22.97], [-9.39, -7.07, 25.09], [-2.4, 0.02, 25.31], [-11.72, -7.04, 25.39], [-14.1, -7.04, 25.61], [-6.96, -0.0, 25.23], [-7.05, 2.32, 25.31], [-11.32, -7.02, 27.72], [-18.73, -4.7, 27.3], [-7.53, 2.19, 27.65], [-4.67, -0.09, 27.46], [-5.03, 1.67, 29.77], [-8.2, -0.19, 29.88], [-7.22, 2.11, 30.05], [-9.74, 2.35, 7.1], [-12.44, -0.0, 6.64], [-2.44, -2.35, 6.74], [-3.01, -2.35, 8.93], [-9.22, 0.0, 8.91], [-6.71, -2.35, 8.93], [-4.73, -4.7, 9.21], [-9.4, 2.35, 11.02], [-11.67, -0.0, 11.2], [-2.36, -2.35, 11.23], [-4.7, -2.35, 11.5], [-7.08, -4.7, 11.22], [-7.02, -2.35, 11.19], [-11.74, 2.35, 13.57], [-9.39, -0.0, 13.57], [-7.05, -2.35, 13.57], [-14.09, -0.0, 13.57], [-9.39, 2.35, 15.92], [-11.74, -0.0, 15.92], [-11.74, 2.35, 15.92], [-4.7, -2.35, 15.92], [-7.05, -4.7, 15.92], [-7.05, -2.35, 15.92], [-11.74, 2.35, 18.27], [-9.39, -0.0, 18.27], [-7.05, -2.35, 18.27], [-14.09, -0.0, 18.27], [-9.39, 2.35, 20.62], [-11.74, -0.0, 20.62], [-11.74, 2.35, 20.62], [-4.7, -2.35, 20.62], [-7.05, -4.7, 20.62], [-7.05, -2.35, 20.62], [-11.74, 2.35, 22.97], [-9.39, -0.0, 22.97], [-7.05, -2.35, 22.97], [-14.09, -0.0, 22.97], [-9.38, 2.34, 25.06], [-11.83, -0.01, 25.42], [-11.71, 2.36, 25.36], [-4.7, -2.35, 25.44], [-7.0, -4.69, 25.26], [-7.07, -2.33, 25.25], [-11.33, 2.47, 27.6], [-9.45, -0.02, 27.29], [-7.45, -2.29, 27.55], [-4.82, -4.59, 27.46], [-4.96, -2.38, 29.42], [-7.76, -4.52, 29.85], [-7.14, -2.24, 29.94], [-3.25, -0.0, 49.36], [-5.13, 1.4, 48.1], [-5.62, -1.19, 47.15], [-13.08, -7.27, 45.95], [-7.06, -1.92, 44.96], [-6.73, 0.6, 43.91], [-2.97, 0.13, 42.85], [-5.18, 1.37, 41.8], [-5.52, -1.15, 40.74], [-13.03, -7.25, 39.68], [-7.06, -1.92, 38.62], [-6.73, 0.6, 37.56], [-2.97, 0.13, 36.5], [-5.21, 1.35, 35.58], [-5.52, -1.18, 34.47], [-13.24, -6.99, 33.47], [-6.73, -2.23, 32.19], [-4.21, -0.51, 31.34], [-7.0, -6.58, 49.36], [-8.89, -5.18, 48.1], [-9.37, -7.77, 47.15], [-7.44, -4.46, 45.95], [-10.82, -8.49, 44.96], [-10.48, -5.98, 43.91], [-6.73, -6.45, 42.85], [-8.94, -5.21, 41.8], [-9.28, -7.73, 40.74], [-7.4, -4.44, 39.68], [-10.82, -8.5, 38.62], [-10.48, -5.98, 37.56], [-6.73, -6.45, 36.5], [-8.98, -5.16, 35.53], [-9.3, -7.67, 34.32], [-8.34, -4.52, 32.74], [-2.06, 0.56, 32.71], [-11.69, -6.76, 30.58], [-10.76, 0.94, 49.36], [-3.25, -2.36, 48.1], [-13.13, -0.25, 47.15], [-1.8, -1.64, 45.95], [-14.58, -0.98, 44.96], [-4.85, -3.16, 43.91], [-10.48, 1.07, 42.85], [-3.3, -2.39, 41.8], [-13.03, -0.21, 40.74], [-1.76, -1.62, 39.68], [-14.58, -0.98, 38.62], [-4.85, -3.16, 37.56], [-10.48, 1.07, 36.5], [-3.32, -2.53, 35.44], [-13.02, -0.31, 34.47], [-10.98, 2.74, 33.36], [-7.61, -7.08, 32.02], [-5.04, -4.34, 31.41], [-14.52, -5.64, 49.36], [-16.41, -4.24, 48.1], [-7.49, 2.57, 47.15], [-14.95, -3.52, 45.95], [-8.94, 1.84, 44.96], [-18.0, -5.04, 43.91], [-14.24, -5.51, 42.85], [-16.46, -4.27, 41.8], [-7.4, 2.61, 40.74], [-14.91, -3.5, 39.68], [-8.94, 1.84, 38.62], [-18.0, -5.04, 37.56], [-14.24, -5.51, 36.5], [-16.41, -4.28, 35.57], [-7.4, 2.63, 34.51], [-14.98, -3.83, 33.09], [-8.34, 2.32, 32.01], [-18.58, -4.56, 31.34], [-8.88, -2.82, 49.36], [-10.77, -1.42, 48.1], [-11.25, -4.01, 47.15], [-9.32, -0.7, 45.95], [-12.7, -4.74, 44.96], [-12.36, -2.22, 43.91], [-8.6, -2.69, 42.85], [-10.82, -1.45, 41.8], [-11.15, -3.97, 40.74], [-9.28, -0.68, 39.68], [-12.7, -4.74, 38.62], [-12.36, -2.22, 37.56], [-8.6, -2.69, 36.5], [-10.87, -1.39, 35.5], [-11.26, -3.95, 34.46], [-8.8, -0.37, 32.61], [-12.52, -4.65, 32.22], [-11.77, -2.67, 30.58]], "relaxed_positions_A": [[-9.74, -2.35, 7.1], [-12.44, -4.7, 6.64], [-11.83, -2.35, 6.74], [-12.41, -2.35, 8.93], [-9.22, -4.7, 8.91], [-16.11, -2.35, 8.93], [-14.13, -4.7, 9.21], [-9.4, -2.35, 11.02], [-11.67, -4.7, 11.2], [-11.75, -2.35, 11.23], [-14.09, -2.35, 11.5], [-16.48, -4.7, 11.22], [-16.42, -2.35, 11.19], [-11.74, -2.35, 13.57], [-9.39, -4.7, 13.57], [-16.44, -2.35, 13.57], [-14.09, -4.7, 13.57], [-9.39, -2.35, 15.92], [-11.74, -4.7, 15.92], [-11.74, -2.35, 15.92], [-14.09, -2.35, 15.92], [-16.44, -4.7, 15.92], [-16.44, -2.35, 15.92], [-11.74, -2.35, 18.27], [-9.39, -4.7, 18.27], [-16.44, -2.35, 18.27], [-14.09, -4.7, 18.27], [-9.39, -2.35, 20.62], [-11.74, -4.7, 20.62], [-11.74, -2.35, 20.62], [-14.09, -2.35, 20.62], [-16.44, -4.7, 20.62], [-16.44, -2.35, 20.62], [-11.74, -2.35, 22.97], [-9.39, -4.7, 22.97], [-16.44, -2.35, 22.97], [-14.09, -4.7, 22.97], [-9.41, -2.32, 25.09], [-11.76, -4.71, 25.3], [-11.74, -2.37, 25.43], [-14.11, -2.36, 25.55], [-16.41, -4.71, 25.37], [-7.06, -7.05, 25.32], [-11.31, -2.49, 27.72], [-9.36, -4.67, 27.33], [-7.51, -6.94, 27.62], [-14.15, -4.77, 27.79], [-14.24, -1.8, 29.64], [-16.57, -4.7, 29.51], [-7.01, -6.92, 29.96], [-9.74, -7.05, 7.1], [-3.04, -0.0, 6.64], [-11.83, -7.05, 6.74], [-12.41, -7.05, 8.93], [-18.61, -4.7, 8.91], [-6.71, 2.35, 8.93], [-4.73, -0.0, 9.21], [-9.4, -7.05, 11.02], [-2.28, -0.0, 11.2], [-11.75, -7.05, 11.23], [-4.7, 2.34, 11.5], [-7.08, -0.0, 11.22], [-7.02, 2.35, 11.19], [-11.74, -7.05, 13.57], [0.0, 0.0, 13.57], [-7.05, 2.35, 13.57], [-4.7, 0.0, 13.57], [-9.39, -7.05, 15.92], [-2.35, 0.0, 15.92], [-11.74, -7.05, 15.92], [-4.7, 2.35, 15.92], [-7.05, 0.0, 15.92], [-7.05, 2.35, 15.92], [-11.74, -7.05, 18.27], [0.0, 0.0, 18.27], [-7.05, 2.35, 18.27], [-4.7, 0.0, 18.27], [-9.39, -7.05, 20.62], [-2.35, 0.0, 20.62], [-11.74, -7.05, 20.62], [-4.7, 2.35, 20.62], [-7.05, 0.0, 20.62], [-7.05, 2.35, 20.62], [-11.74, -7.05, 22.97], [0.0, 0.0, 22.97], [-7.05, 2.35, 22.97], [-4.7, 0.0, 22.97], [-9.39, -7.08, 25.09], [-2.39, 0.02, 25.33], [-11.72, -7.04, 25.42], [-14.1, -7.04, 25.59], [-6.97, 0.0, 25.23], [-7.06, 2.33, 25.34], [-11.34, -7.0, 27.7], [-18.73, -4.7, 27.34], [-7.55, 2.21, 27.64], [-4.69, -0.08, 27.49], [-5.01, 1.76, 29.71], [-8.14, -0.2, 29.86], [-7.22, 2.12, 30.08], [-9.74, 2.35, 7.1], [-12.44, -0.0, 6.64], [-2.44, -2.35, 6.74], [-3.01, -2.35, 8.93], [-9.22, 0.0, 8.91], [-6.71, -2.35, 8.93], [-4.73, -4.7, 9.21], [-9.4, 2.35, 11.02], [-11.67, -0.0, 11.2], [-2.36, -2.35, 11.23], [-4.7, -2.35, 11.5], [-7.08, -4.7, 11.22], [-7.02, -2.35, 11.19], [-11.74, 2.35, 13.57], [-9.39, 0.0, 13.57], [-7.05, -2.35, 13.57], [-14.09, 0.0, 13.57], [-9.39, 2.35, 15.92], [-11.74, 0.0, 15.92], [-11.74, 2.35, 15.92], [-4.7, -2.35, 15.92], [-7.05, -4.7, 15.92], [-7.05, -2.35, 15.92], [-11.74, 2.35, 18.27], [-9.39, 0.0, 18.27], [-7.05, -2.35, 18.27], [-14.09, 0.0, 18.27], [-9.39, 2.35, 20.62], [-11.74, 0.0, 20.62], [-11.74, 2.35, 20.62], [-4.7, -2.35, 20.62], [-7.05, -4.7, 20.62], [-7.05, -2.35, 20.62], [-11.74, 2.35, 22.97], [-9.39, 0.0, 22.97], [-7.05, -2.35, 22.97], [-14.09, 0.0, 22.97], [-9.39, 2.35, 25.06], [-11.82, -0.01, 25.4], [-11.71, 2.35, 25.38], [-4.71, -2.35, 25.44], [-7.01, -4.69, 25.26], [-7.07, -2.33, 25.27], [-11.35, 2.43, 27.59], [-9.46, -0.03, 27.31], [-7.43, -2.3, 27.54], [-4.84, -4.58, 27.5], [-4.93, -2.34, 29.45], [-7.7, -4.53, 29.79], [-7.11, -2.25, 29.98], [-3.25, -0.01, 49.39], [-5.14, 1.39, 48.13], [-5.62, -1.2, 47.18], [-13.08, -7.28, 45.98], [-7.06, -1.93, 44.99], [-6.73, 0.59, 43.94], [-2.97, 0.12, 42.88], [-5.18, 1.36, 41.82], [-5.52, -1.16, 40.77], [-13.04, -7.26, 39.7], [-7.06, -1.93, 38.65], [-6.73, 0.59, 37.59], [-2.97, 0.12, 36.53], [-5.22, 1.32, 35.54], [-5.57, -1.22, 34.56], [-13.12, -6.96, 33.6], [-6.72, -2.24, 32.18], [-4.32, -0.42, 31.43], [-7.01, -6.59, 49.39], [-8.89, -5.19, 48.13], [-9.38, -7.78, 47.18], [-7.44, -4.46, 45.98], [-10.82, -8.5, 44.99], [-10.49, -5.99, 43.94], [-6.73, -6.46, 42.88], [-8.94, -5.22, 41.82], [-9.28, -7.73, 40.77], [-7.4, -4.44, 39.7], [-10.82, -8.5, 38.65], [-10.49, -5.99, 37.59], [-6.73, -6.46, 36.53], [-9.0, -5.17, 35.48], [-9.29, -7.68, 34.38], [-8.29, -4.52, 32.81], [-2.08, 0.58, 32.6], [-11.64, -6.77, 30.65], [-10.76, 0.93, 49.39], [-3.26, -2.37, 48.13], [-13.13, -0.26, 47.18], [-1.8, -1.65, 45.98], [-14.58, -0.99, 44.99], [-4.85, -3.17, 43.94], [-10.49, 1.06, 42.88], [-3.31, -2.4, 41.82], [-13.04, -0.22, 40.77], [-1.76, -1.63, 39.7], [-14.58, -0.99, 38.65], [-4.85, -3.17, 37.59], [-10.49, 1.06, 36.53], [-3.32, -2.52, 35.42], [-13.05, -0.32, 34.55], [-11.02, 2.76, 33.36], [-7.54, -7.06, 32.04], [-4.96, -4.31, 31.47], [-14.52, -5.65, 49.39], [-16.41, -4.25, 48.13], [-7.5, 2.56, 47.18], [-14.96, -3.52, 45.98], [-8.94, 1.83, 44.99], [-18.0, -5.05, 43.94], [-14.24, -5.52, 42.88], [-16.46, -4.28, 41.82], [-7.4, 2.6, 40.77], [-14.92, -3.51, 39.7], [-8.94, 1.83, 38.65], [-18.0, -5.05, 37.59], [-14.24, -5.52, 36.53], [-16.41, -4.29, 35.53], [-7.4, 2.61, 34.54], [-14.96, -3.83, 33.18], [-8.33, 2.3, 32.0], [-18.5, -4.55, 31.45], [-8.88, -2.83, 49.39], [-10.77, -1.43, 48.13], [-11.25, -4.02, 47.18], [-9.32, -0.71, 45.98], [-12.7, -4.74, 44.99], [-12.37, -2.23, 43.94], [-8.61, -2.7, 42.88], [-10.82, -1.46, 41.82], [-11.16, -3.98, 40.77], [-9.28, -0.69, 39.7], [-12.7, -4.75, 38.65], [-12.37, -2.23, 37.59], [-8.61, -2.7, 36.53], [-10.85, -1.39, 35.43], [-11.27, -3.93, 34.46], [-8.83, -0.39, 32.65], [-12.54, -4.65, 32.16], [-11.76, -2.61, 30.67]], "largest_force_eV_per_A": 0.048}, "notes_on_the_results": {"warnings": ["Ca₃PN's bare levels, and so the dipole, are those of its partly filled plane, and may be far from a real surface's. So may the line-up, where the crystals hardly bond.", "The joined cell has rearranged, moving an atom of Ca in CaCl₂ by 2.7 Å, and another search could end elsewhere.", "The crystals have begun to react or mix, and the values include that. These atoms have lost at least half of their shortest bonds to their own crystal, and are bonded to the other: 2 Cl of CaCl₂ (from Ca to Ca)."]}, "run_times": ["structure search with the learned potential PET-MAD and D3 (240 atoms): 597 s on 16 vCPUs (AMD EPYC).", "r²SCAN+rVV10 potentials and edges of a bulk crystal in our DFT code, 2 runs (5 to 6 atoms): 4 s each on 16 vCPUs (AMD EPYC).", "HSE06 band edges of a bulk crystal in our DFT code, 2 runs (5 to 6 atoms): 7 to 8 s each on 16 vCPUs (AMD EPYC).", "r²SCAN+rVV10 relaxation of a slab in our DFT code, 5 runs (90 to 240 atoms): 64 to 940 s each on 16 vCPUs (AMD EPYC).", "r²SCAN+rVV10 single point of a slab in our DFT code, 5 runs (90 to 240 atoms): 24 to 245 s each on 16 vCPUs (AMD EPYC, Intel Xeon)."]}